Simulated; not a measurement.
{"material": "Pnnm FeSe₂(101) on P-4m2 InGaAs₂(001) [zincblende (100)]", "family": "junctions of semiconductors and insulators", "design": {"substrate": "InGaAs2", "film": "FeSe2", "fit": 1}, "method": "One abrupt interface between two stoichiometric slabs in vacuum, at 0 K, with the film strained to the substrate. Indices are on the axes of each space group's standard setting. Each crystal was relaxed beforehand in r²SCAN+rVV10 in VASP. The learned potential PET-MAD ranked its faces and endings, and with D3 chose the arrangement, and but for magnetic metals and some other magnets set the film's thinning and inner displacements and each slab's far face, which DFT holds as they are. r²SCAN+rVV10 in our DFT code (PAW, 480 eV, dipole correction) relaxed up to 6 Å on each side of the interface, and the same atoms of each slab alone, for up to three pairs of endings. The values are those of the pair with the highest work of separation less the cost of its two cuts, which is the potential's less what the bare slabs gain in DFT. Band edges are those of the unstrained bulk crystals in HSE06, plus any spin–orbit shift, lined up by the atoms' potentials in each slab's middle, and followed to the interface along any field there. The spin–orbit shifts of InGaAs₂ and FeSe₂ are from r²SCAN in VASP.", "check_against_measurements": {"summary": "The valence offsets were compared with published measurements on 103 pairs, whatever face was measured, and the conduction offsets on 40, many of them derived from measured gaps. They were 0.91 and 0.93 eV off (root mean square). Half of the valence offsets were within 0.38 eV, but 19 missed by over 1 eV, and the worst by 3.9 eV. Sorted afterwards, those with a face that is said to be made neutral by a partly filled plane, or with a warning of a field, did no better than predicting no change, and those with a gap of over 6 eV were about 1.2 eV off. The work and the dipole are unchecked. About a fifth of the library was added after this comparison: most of its magnets, ordered alloys and semimetals, every crystal of over 24 atoms, and those with Pr, Nd or a noble gas.", "properties": {"valence offset": {"bar": "missed, with a mean error in a change of 0.92 eV, against a bar of 0.35 and 1.76 for predicting no change", "least_change_taken_as_resolved": "0.95 eV"}, "conduction offset": {"bar": "missed, with a mean error in a change of 0.70 eV, against a bar of 0.35 and 1.42 for predicting no change", "least_change_taken_as_resolved": "0.95 eV"}}}, "warnings": ["Under this face, InGaAs₂'s ordered cell has planes with unlike shares of In and Ga, where a random alloy's are alike. So its bare levels and the values belong to this ordering and ending, and needn't be the alloy's.", "InGaAs₂ is a small ordered cell, which stands for a crystal whose mixed atoms are usually disordered. Its gap and band edges may differ from a random one's by a few tenths of an eV.", "Nothing tests how far the two crystals would react in time, or whether this interface could be grown. Other faces, endings or oxygen contents can give very different values."], "caution": "Some of these results are doubtful; see the notes after them.", "substrate": {"formula": "InGaAs2", "space_group": "P-4m2", "lattice_lengths_A": [4.129, 4.129, 5.929], "face": "(001)", "cells_in_the_ending": 2, "outer_planes_before_relaxing": "Ga, As₂ at 1.4 Å, In₂ at 3.0 Å", "on_the_relaxed_bare_face": "each element's outermost atom lies at a depth of 0.0 Å for Ga, 0.0 Å for As and 1.7 Å for In", "hse06_gap_eV": 0.56, "r2scan_rvv10_gap_without_spin_orbit_coupling_eV": 0.33, "spin_orbit_coupling_included": true, "bare_ionisation_energy_eV": 4.89, "bare_electron_affinity_eV": 4.33}, "film": {"formula": "FeSe2", "space_group": "Pnnm", "lattice_lengths_A": [4.77, 5.745, 3.572], "face": "(101)", "cells_in_the_ending": 1, "outer_planes_before_relaxing": "Se₂, Fe₂ at 0.6 Å, Se₂ at 1.2 Å, Se₂ at 2.9 Å", "on_the_relaxed_bare_face": "each element's outermost atom lies at a depth of 0.0 Å for Se and 0.7 Å for Fe", "note": "The lattice lengths are the unstrained crystal's, and the bare levels the strained film's.", "hse06_gap_eV": 1.55, "r2scan_rvv10_gap_without_spin_orbit_coupling_eV": 0.79, "spin_orbit_coupling_included": true, "bare_ionisation_energy_eV": 5.47, "bare_electron_affinity_eV": 3.91}, "fit": "1 cell of FeSe₂(101) on 2 of InGaAs₂(001), with [10-1] along [110], in 34.1 Å² and 80 atoms; the film is strained by +1.6% and −2.0% in the plane and +0.3% along its normal", "values": {"valence_offset_eV": -0.26, "conduction_offset_eV": 0.74, "work_of_separation_J_per_m2": 0.9, "shortest_distance_across_A": 2.5, "interface_dipole_eV": 0.32, "alignment": "straddling (type I), with the lower conduction edge in InGaAs₂ and the higher valence edge in InGaAs₂"}, "standard_errors": {}, "definitions": {"valence_offset_eV": "The film's valence edge less the substrate's.", "conduction_offset_eV": "The film's conduction edge less the substrate's.", "work_of_separation_J_per_m2": "The energy to part the interface into two relaxed slabs, with the film still strained.", "shortest_distance_across_A": "The shortest distance between an atom of the substrate and one of the film.", "interface_dipole_eV": "How far joining raises the film's levels against the substrate's, from where a common vacuum level puts them."}, "search": ["the learned potential PET-MAD, with D3's dispersion, relaxed 32 placings of 2 pairs of endings, and has a work of separation of 0.85 J/m² for this one", "InGaAs₂(001) is made neutral by a partly filled outer plane, and ends, before relaxing and in 2 cells of its face, in Ga, As₂ at 1.4 Å, In₂ at 3.0 Å", "FeSe₂ ends, before relaxing and in one cell of its face, in Se₂, Fe₂ at 0.6 Å, Se₂ at 1.2 Å, Se₂ at 2.9 Å", "InGaAs₂'s indices are on its ordered cell's axes, and its (001) is the (100) face of its parent zincblende"], "other_endings": ["in the same DFT with InGaAs₂ ending in In, As₂ at 1.6 Å, Ga₂ at 3.0 Å, which ranks 0.05 J/m² behind: valence offset −0.27 eV, conduction offset +0.72 eV, dipole +0.67 eV and work of separation 0.89 J/m², with a bare ionisation energy of 4.52 eV for InGaAs₂ and Fe–As nearest across (its joined cell's furthest atom, of In, moved 1.06 Å)"], "bonding": "shortest distance across 2.50 Å (Fe–As, the film's atom first); contacts within 1.17 times their covalent radii and 0.7 Å of both atoms' shortest: Fe–As 5.9 per nm² at 2.50–2.71 Å, Fe–Ga 2.9 per nm² at 2.51 Å, Se–As 2.9 per nm² at 2.77 Å, Se–Ga 2.9 per nm² at 2.78 Å", "structure": {"cell_A": [[4.129, 4.129, 0.0], [-4.129, 4.129, 0.0], [0.0, 0.0, 57.6]], "symbols": "Ga As As In In As As Ga Ga As As In In As As Ga Ga As As In In As As Ga Ga As As In In As As Ga Se Se Fe Fe Se Se Se Se Fe Fe Se Se Se Se Fe Fe Se Se Se Se Fe Fe Se Se Se Se Fe Fe Se Se Se Se Fe Fe Se Se Se Se Fe Fe Se Se Se Se Fe Fe Se Se", "substrate_atoms": 32, "positions_from_the_learned_potential_A": [[-2.06, 6.19, 6.68], [2.06, 4.36, 6.71], [-2.07, 3.89, 6.71], [-0.0, 8.25, 8.4], [-0.0, 4.12, 8.4], [0.0, 6.19, 10.02], [-0.0, 2.06, 10.02], [2.06, 2.06, 11.38], [-2.06, 2.06, 11.38], [2.06, 4.13, 12.74], [-2.06, 4.13, 12.74], [0.0, 0.0, 14.34], [0.0, 4.13, 14.34], [0.0, 6.19, 15.94], [0.0, 2.06, 15.94], [2.06, 2.06, 17.3], [-2.06, 2.06, 17.3], [2.06, 4.13, 18.67], [-2.06, 4.13, 18.67], [0.0, 0.0, 20.27], [0.0, 4.13, 20.27], [0.0, 6.19, 21.87], [0.0, 2.06, 21.87], [2.06, 2.06, 23.23], [-2.06, 2.06, 23.23], [2.1, 4.13, 24.58], [-2.17, 4.13, 24.62], [4.03, 4.15, 26.33], [-0.01, 4.22, 26.07], [0.11, 6.11, 27.87], [0.46, 2.18, 27.74], [-1.79, 2.59, 28.3], [-1.46, 1.78, 50.92], [-0.36, 4.81, 50.92], [-2.33, 3.82, 50.18], [1.68, 3.94, 50.19], [0.76, 1.8, 49.81], [-0.34, 7.03, 49.81], [1.25, 4.49, 48.07], [-1.78, 3.39, 48.06], [0.31, 6.57, 47.5], [0.3, 2.44, 47.5], [3.47, 4.52, 46.88], [-1.75, 5.61, 46.88], [-0.22, 3.0, 45.25], [0.86, 6.05, 45.25], [-1.19, 5.08, 44.63], [2.94, 5.08, 44.63], [1.97, 3.03, 44.01], [-3.24, 4.11, 44.01], [2.43, 5.64, 42.39], [-0.62, 4.56, 42.38], [-2.67, 3.6, 41.76], [1.46, 3.6, 41.77], [0.49, 1.55, 41.15], [-0.59, 6.76, 41.14], [0.94, 4.16, 39.52], [-2.11, 3.08, 39.52], [-0.03, 6.24, 38.9], [-0.03, 2.11, 38.9], [3.14, 4.2, 38.28], [-2.08, 5.28, 38.28], [-0.54, 2.68, 36.65], [0.54, 5.72, 36.65], [-1.51, 4.76, 36.03], [2.62, 4.76, 36.03], [1.65, 2.71, 35.41], [-3.56, 3.79, 35.41], [2.1, 5.31, 33.79], [-0.95, 4.24, 33.78], [-3.0, 3.26, 33.19], [1.12, 3.27, 33.15], [0.16, 1.22, 32.53], [-0.93, 6.42, 32.54], [0.63, 3.86, 30.88], [-2.42, 2.72, 30.98], [-0.4, 5.96, 30.27], [-0.29, 1.74, 30.22], [2.75, 3.89, 29.66], [-2.32, 4.86, 29.69]], "relaxed_positions_A": [[-2.06, 6.19, 6.68], [2.06, 4.36, 6.71], [-2.07, 3.89, 6.71], [-0.0, 8.25, 8.4], [-0.0, 4.12, 8.4], [0.0, 6.19, 10.02], [-0.0, 2.06, 10.02], [2.06, 2.06, 11.38], [-2.06, 2.06, 11.38], [2.06, 4.13, 12.74], [-2.06, 4.13, 12.74], [0.0, 0.0, 14.34], [0.0, 4.13, 14.34], [0.0, 6.19, 15.94], [0.0, 2.06, 15.94], [2.06, 2.06, 17.3], [-2.06, 2.06, 17.3], [2.06, 4.13, 18.67], [-2.06, 4.13, 18.67], [0.0, 0.0, 20.27], [0.0, 4.13, 20.27], [0.0, 6.19, 21.87], [0.0, 2.06, 21.87], [2.06, 2.06, 23.23], [-2.06, 2.06, 23.23], [2.08, 4.13, 24.58], [-2.17, 4.13, 24.61], [4.04, 4.14, 26.33], [-0.03, 4.2, 26.08], [0.14, 6.1, 27.86], [0.53, 2.18, 27.7], [-1.74, 2.42, 28.31], [-1.48, 1.78, 50.92], [-0.38, 4.81, 50.92], [-2.34, 3.82, 50.19], [1.66, 3.94, 50.19], [0.74, 1.8, 49.82], [-0.36, 7.03, 49.82], [1.24, 4.49, 48.07], [-1.8, 3.39, 48.07], [0.29, 6.57, 47.5], [0.29, 2.45, 47.51], [3.45, 4.52, 46.88], [-1.77, 5.61, 46.88], [-0.24, 3.0, 45.26], [0.84, 6.05, 45.26], [-1.21, 5.08, 44.64], [2.92, 5.08, 44.64], [1.96, 3.04, 44.02], [-3.26, 4.12, 44.02], [2.41, 5.65, 42.39], [-0.64, 4.56, 42.39], [-2.69, 3.6, 41.77], [1.44, 3.6, 41.77], [0.47, 1.55, 41.15], [-0.61, 6.76, 41.15], [0.93, 4.16, 39.52], [-2.12, 3.08, 39.52], [-0.04, 6.25, 38.9], [-0.04, 2.12, 38.9], [3.12, 4.2, 38.28], [-2.09, 5.28, 38.28], [-0.56, 2.68, 36.66], [0.52, 5.73, 36.65], [-1.53, 4.76, 36.03], [2.6, 4.76, 36.04], [1.64, 2.71, 35.42], [-3.58, 3.8, 35.41], [2.08, 5.32, 33.79], [-0.96, 4.24, 33.79], [-3.01, 3.27, 33.2], [1.11, 3.27, 33.16], [0.16, 1.23, 32.54], [-0.93, 6.43, 32.54], [0.63, 3.87, 30.88], [-2.42, 2.75, 30.98], [-0.39, 5.97, 30.3], [-0.29, 1.77, 30.25], [2.78, 3.9, 29.68], [-2.33, 4.88, 29.71]], "largest_force_eV_per_A": 0.024}, "notes_on_the_results": {"warnings": ["InGaAs₂'s bare levels, and so the dipole, are those of its partly filled plane, and may be far from a real surface's. So may the line-up, where the crystals hardly bond.", "Alone, the slab of InGaAs₂ has rearranged, moving an atom of Ga by 1.2 Å. Its bare levels are that slab's, and the work is measured against it.", "The comparison with measurements had no search of the whole zone, and took every spin–orbit shift from r²SCAN, so it doesn't test how the edges of FeSe₂ are found here."]}, "run_times": ["structure search with the learned potential PET-MAD and D3 (80 atoms): 176 s on 16 vCPUs (AMD EPYC).", "r²SCAN+rVV10 potentials and edges of a bulk crystal in our DFT code, 2 runs (4 to 6 atoms): 6 s each on 16 vCPUs (AMD EPYC).", "HSE06 band edges of a bulk crystal in our DFT code, 2 runs (4 to 6 atoms): 7 to 12 s each on 16 vCPUs (AMD EPYC).", "r²SCAN+rVV10 relaxation of a slab in our DFT code, 5 runs (32 to 80 atoms): 58 to 574 s each on 16 vCPUs (AMD EPYC, Intel Xeon).", "r²SCAN+rVV10 single point of a slab in our DFT code, 5 runs (32 to 80 atoms): 25 to 274 s each on 16 vCPUs (AMD EPYC, Intel Xeon).", "HSE06 band edges of InGaAs₂, at listed points and over the zone, in our DFT code (4 atoms): 11 s on 16 vCPUs (Intel Xeon).", "HSE06 band edges of FeSe₂, at listed points and over the zone, in our DFT code (6 atoms): 11 s on 16 vCPUs (AMD EPYC)."]}